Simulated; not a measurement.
{"material": "Pnma LaFeO₃(100) on R3m BaTiO₃(11-20)", "family": "junctions of semiconductors and insulators", "design": {"substrate": "BaTiO3 R3m", "film": "LaFeO3", "fit": 1}, "method": "One abrupt interface between two stoichiometric slabs in vacuum, at 0 K, with the film strained to the substrate. Indices are on the axes of each space group's standard setting. Each crystal was relaxed beforehand in r²SCAN+rVV10 in VASP. The learned potential PET-MAD ranked its faces and endings, and with D3 chose the arrangement, and but for magnetic metals and some other magnets set the film's thinning and inner displacements and each slab's far face, which DFT holds as they are. r²SCAN+rVV10 in our DFT code (PAW, 480 eV, dipole correction) relaxed up to 6 Å on each side of the interface, and the same atoms of each slab alone, for up to three pairs of endings. The values are those of the pair with the highest work of separation less the cost of its two cuts, which is the potential's less what the bare slabs gain in DFT. Band edges are those of the unstrained bulk crystals in HSE06, plus any spin–orbit shift from r²SCAN in VASP, lined up by the atoms' potentials in each slab's middle, and followed to the interface along any field there.", "check_against_measurements": {"summary": "The valence offsets were compared with published measurements on 103 pairs, whatever face was measured, and the conduction offsets on 40, many of them derived from measured gaps. They were 0.91 and 0.93 eV off (root mean square). Half of the valence offsets were within 0.38 eV, but 19 missed by over 1 eV, and the worst by 3.9 eV. Sorted afterwards, those with a face that is said to be made neutral by a partly filled plane, or with a warning of a field, did no better than predicting no change, and those with a gap of over 6 eV were about 1.2 eV off. The work and the dipole are unchecked. About a fifth of the library was added after this comparison: most of its magnets, ordered alloys and semimetals, every crystal of over 24 atoms, and those with Pr, Nd or a noble gas.", "properties": {"valence offset": {"bar": "missed, with a mean error in a change of 0.92 eV, against a bar of 0.35 and 1.76 for predicting no change", "least_change_taken_as_resolved": "0.95 eV"}, "conduction offset": {"bar": "missed, with a mean error in a change of 0.70 eV, against a bar of 0.35 and 1.42 for predicting no change", "least_change_taken_as_resolved": "0.95 eV"}}}, "warnings": ["HSE06 can miss a magnet's gap by over 1 eV. It makes those of iron(III)'s and chromium(III)'s oxides too wide, and those of manganese(II)'s compounds too narrow.", "Nothing tests how far the two crystals would react in time, or whether this interface could be grown. Other faces, endings or oxygen contents can give very different values."], "caution": "Some of these results are doubtful; see the notes after them.", "substrate": {"formula": "BaTiO3", "space_group": "R3m", "lattice_lengths_A": [5.654, 5.654, 6.944], "face": "(11-20)", "cells_in_the_ending": 1, "outer_planes_before_relaxing": "O, BaTiO at 1.4 Å, O₂ at 2.8 Å (the cut goes through a plane of O₂, and leaves it partly filled, with O)", "on_the_relaxed_bare_face": "each element's outermost atom lies at a depth of 0.0 Å for O, 1.0 Å for Ba and 1.2 Å for Ti", "hse06_gap_eV": 3.67, "r2scan_rvv10_gap_without_spin_orbit_coupling_eV": 2.6, "spin_orbit_coupling_included": true, "bare_ionisation_energy_eV": 7.01, "bare_electron_affinity_eV": 3.35}, "film": {"formula": "LaFeO3", "space_group": "Pnma", "lattice_lengths_A": [5.544, 7.82, 5.533], "face": "(100)", "cells_in_the_ending": 1, "outer_planes_before_relaxing": "O₂, LaFe₂O₂ at 1.2 Å, La at 1.4 Å, O₂ at 2.4 Å", "on_the_relaxed_bare_face": "each element's outermost atom lies at a depth of 0.0 Å for O, 0.8 Å for La and 1.0 Å for Fe", "space_group_note": "The group is that without the spins. The cell was relaxed in a magnetic order of lower symmetry.", "note": "The lattice lengths are the unstrained crystal's, and the bare levels the strained film's.", "hse06_gap_eV": 3.66, "r2scan_rvv10_gap_without_spin_orbit_coupling_eV": 1.7, "spin_orbit_coupling_included": false, "bare_ionisation_energy_eV": 6.48, "bare_electron_affinity_eV": 2.82}, "fit": "1 cell of LaFeO₃(100) on 2 of BaTiO₃(11-20), with [001] along [1-102], in 45.3 Å² and 140 atoms; the film is strained by +2.5% and +2.2% in the plane and −1.8% along its normal", "values": {"valence_offset_eV": 0.8, "conduction_offset_eV": 0.79, "work_of_separation_J_per_m2": 2.74, "shortest_distance_across_A": 2.0, "interface_dipole_eV": 0.26, "alignment": "staggered (type II), with the lower conduction edge in BaTiO₃ and the higher valence edge in LaFeO₃"}, "standard_errors": {"valence_offset_eV": 0.04, "conduction_offset_eV": 0.04}, "definitions": {"valence_offset_eV": "The film's valence edge less the substrate's.", "conduction_offset_eV": "The film's conduction edge less the substrate's.", "work_of_separation_J_per_m2": "The energy to part the interface into two relaxed slabs, with the film still strained.", "shortest_distance_across_A": "The shortest distance between an atom of the substrate and one of the film.", "interface_dipole_eV": "How far joining raises the film's levels against the substrate's, from where a common vacuum level puts them.", "standard_errors": "Rough allowances for tied endings, a field in a slab, charge in r²SCAN's bands or a semimetal's gap on the k-mesh. They aren't statistical, and leave out the method's own error."}, "search": ["the learned potential PET-MAD, with D3's dispersion, relaxed 32 placings of 2 pairs of endings, and has a work of separation of 2.97 J/m² for this one", "BaTiO₃ ends, before relaxing and in one cell of its face, in O, BaTiO at 1.4 Å, O₂ at 2.8 Å (the cut goes through a plane of O₂, and leaves it partly filled, with O)", "LaFeO₃ ends, before relaxing and in one cell of its face, in O₂, LaFe₂O₂ at 1.2 Å, La at 1.4 Å, O₂ at 2.4 Å", "the potential has no spin, and was given Ga in place of Fe"], "other_endings": ["in the same DFT with LaFeO₃ ending in O, O at 0.4 Å, LaFe₂O₂ at 1.5 Å, La at 1.7 Å (the cut goes through a plane of O₂, and leaves it partly filled, with O), which ranks 0.04 J/m² behind: valence offset +0.89 eV, conduction offset +0.88 eV, dipole +0.26 eV and work of separation 2.74 J/m², with a bare ionisation energy of 6.39 eV for LaFeO₃ and O–Ti nearest across (its joined cell's furthest atom, of O, moved 2.92 Å; less sure, for a field in a slab, a rearranged joined cell and a rearranged bare slab)", "another pair of endings ties with the first, in this ranking or in the potential's alone, so its values could have come first"], "bonding": "shortest distance across 2.00 Å (O–Ti, the film's atom first); contacts within 1.17 times their covalent radii and 0.7 Å of both atoms' shortest: O–Ti 4.4 per nm² at 2.00 Å, Fe–O 4.4 per nm² at 2.04–2.05 Å, La–O 6.6 per nm² at 2.63–2.74 Å, O–Ba 4.4 per nm² at 2.88–2.89 Å", "magnetism": ["bulk LaFeO₃ is antiferromagnetic, with 4.0 µB on Fe, which came lowest from 4 collinear starts in VASP's r²SCAN before it was relaxed, by 93 meV for each magnetic atom; longer and non-collinear orders weren't tried, and the real crystal's may differ", "in our DFT code's spheres, which differ from VASP's, its magnetic atoms nearest the interface have 3.8 µB on Fe, against 3.6 µB on Fe at the bare face; inside the slab they have 3.8 µB on Fe", "LaFeO₃'s cells are counted as magnetic ones, and its slab's moments needn't cancel", "LaFeO₃'s edges leave out spin–orbit coupling", "with spins started as in the bulk, the joined cell has 0.0 µB, and its parts 0.0"], "moments_of_the_structures_atoms_bohr_magnetons": [-0.0, 0.0, 0.0, -0.0, 0.0, 0.0, -0.0, -0.0, 0.0, 0.0, 0.0, -0.0, -0.0, 0.0, 0.0, 0.0, -0.0, 0.0, 0.0, 0.0, 0.0, -0.0, 0.0, -0.0, 0.0, 0.0, 0.0, 0.0, -0.0, 0.0, 0.0, -0.0, 0.02, 0.0, 0.08, -0.0, 0.0, -0.0, -0.0, 0.0, -0.0, -0.0, -0.0, 0.0, 0.0, 0.0, -0.0, -0.0, 0.0, -0.0, -0.0, 0.0, -0.0, 0.0, -0.0, -0.0, 0.0, -0.0, 0.0, -0.0, -0.0, -0.0, -0.0, 0.0, -0.0, -0.0, 0.0, -0.02, -0.0, -0.07, -0.19, 0.19, 0.0, 0.0, 3.6, -3.61, -0.01, -0.0, 0.01, -0.0, -0.07, 0.06, -0.0, -0.0, -3.74, 3.74, -0.0, -0.0, 0.0, -0.0, -0.0, 0.01, 0.0, -0.01, 3.79, -3.8, -0.01, -0.0, 0.0, 0.01, 0.01, 0.01, -0.0, -0.01, -3.8, 3.79, -0.01, -0.0, 0.01, 0.01, 0.0, 0.0, -0.0, -0.0, 3.78, -3.79, -0.01, 0.0, 0.01, 0.01, 0.0, -0.0, -0.0, -0.0, -3.78, 3.78, -0.0, -0.0, -0.02, 0.02, -0.01, 0.01, -0.0, 0.01, 3.8, -3.8, -0.01, 0.0, -0.1, 0.1], "structure": {"cell_A": [[0.015, 5.664, 0.0], [-8.003, 0.0, 0.0], [0.0, 0.0, 51.2]], "symbols": "O Ba Ti O O O Ba Ti O O O Ba Ti O O O Ba Ti O O O Ba Ti O O O Ba Ti O O O Ba Ti O O O Ba Ti O O O Ba Ti O O O Ba Ti O O O Ba Ti O O O Ba Ti O O O Ba Ti O O O Ba Ti O O O O La O Fe Fe O La O O O O La O Fe Fe O La O O O O La O Fe Fe O La O O O O La O Fe Fe O La O O O O La O Fe Fe O La O O O O La O Fe Fe O La O O O O La O Fe Fe O La O O", "substrate_atoms": 70, "positions_from_the_learned_potential_A": [[-2.03, 4.23, 6.59], [-0.0, 5.64, 7.62], [-2.0, 3.03, 7.84], [-0.04, 2.67, 7.76], [-2.03, 4.16, 9.25], [-2.04, 1.24, 9.1], [0.0, 2.82, 10.62], [-1.94, 0.08, 10.56], [-0.06, 5.61, 10.56], [-2.04, 1.34, 11.98], [-2.03, 4.17, 12.02], [0.01, 5.66, 13.41], [-1.95, 2.89, 13.41], [-0.06, 2.77, 13.41], [-2.03, 4.17, 14.81], [-2.04, 1.34, 14.84], [0.0, 2.83, 16.24], [-1.96, 0.05, 16.24], [-0.05, 5.6, 16.24], [-2.04, 1.34, 17.64], [-2.03, 4.17, 17.67], [0.01, 5.66, 19.07], [-1.95, 2.89, 19.07], [-0.06, 2.77, 19.07], [-2.03, 4.16, 20.46], [-2.04, 1.33, 20.51], [0.01, 2.82, 21.89], [-1.95, 0.04, 21.89], [-0.06, 5.61, 21.9], [-2.06, 1.32, 23.3], [-2.01, 4.15, 23.31], [0.01, 5.65, 24.71], [-1.98, 2.85, 24.72], [-0.05, 2.7, 24.79], [-1.94, 4.18, 26.06], [-6.03, 4.23, 6.59], [-4.01, 5.64, 7.62], [-6.0, 3.03, 7.84], [-4.04, 2.67, 7.76], [-6.03, 4.16, 9.25], [-6.05, 1.24, 9.1], [-4.0, 2.82, 10.62], [-5.95, 0.08, 10.56], [-4.06, 5.61, 10.56], [-6.04, 1.34, 11.98], [-6.03, 4.17, 12.02], [-3.99, 5.66, 13.41], [-5.96, 2.89, 13.41], [-4.06, 2.77, 13.41], [-6.03, 4.17, 14.81], [-6.04, 1.34, 14.84], [-4.0, 2.83, 16.24], [-5.96, 0.05, 16.24], [-4.05, 5.6, 16.24], [-6.04, 1.34, 17.64], [-6.03, 4.17, 17.67], [-3.99, 5.66, 19.07], [-5.96, 2.89, 19.07], [-4.06, 2.77, 19.07], [-6.04, 4.16, 20.46], [-6.04, 1.33, 20.51], [-3.99, 2.82, 21.89], [-5.95, 0.04, 21.89], [-4.06, 5.59, 21.9], [-6.03, 1.33, 23.3], [-6.06, 4.15, 23.31], [-4.0, 5.65, 24.72], [-5.96, 2.85, 24.72], [-4.05, 2.85, 24.76], [-6.13, 4.17, 26.06], [-6.13, 3.88, 44.61], [-1.91, 3.9, 44.61], [-4.02, 3.0, 43.78], [-0.02, 0.37, 43.67], [-1.9, 5.46, 43.57], [-6.12, 5.45, 43.57], [-4.03, 5.33, 43.5], [-0.02, 2.84, 43.6], [-5.77, 1.53, 42.62], [-2.28, 1.52, 42.64], [-6.32, 4.38, 42.0], [-1.71, 4.39, 42.0], [-4.03, 0.02, 41.12], [-0.03, 2.37, 41.0], [-2.0, 2.76, 40.98], [-6.05, 2.75, 40.98], [-4.01, 3.12, 41.0], [-0.01, 5.6, 40.8], [-5.72, 1.19, 39.8], [-2.32, 1.19, 39.79], [-6.32, 3.98, 39.43], [-1.73, 4.01, 39.42], [-4.02, 2.75, 38.39], [-8.0, 0.33, 38.33], [-2.01, 5.6, 38.26], [-6.01, 5.6, 38.26], [-4.05, 5.21, 38.18], [-0.03, 2.8, 38.13], [-5.72, 1.56, 37.08], [-2.31, 1.53, 37.09], [-6.3, 4.36, 36.7], [-1.71, 4.39, 36.71], [-4.02, 5.63, 35.66], [-0.06, 2.38, 35.6], [-2.02, 2.77, 35.53], [-6.02, 2.77, 35.53], [-3.99, 3.16, 35.46], [-0.01, 5.57, 35.41], [-5.74, 1.18, 34.37], [-2.33, 1.15, 34.36], [-6.32, 3.98, 33.99], [-1.73, 4.01, 33.98], [-4.02, 2.75, 32.94], [-8.0, 0.33, 32.88], [-2.01, 5.6, 32.81], [-6.01, 5.6, 32.81], [-4.05, 5.21, 32.74], [-0.03, 2.8, 32.68], [-5.72, 1.56, 31.63], [-2.31, 1.53, 31.64], [-6.33, 4.37, 31.32], [-1.72, 4.36, 31.33], [-4.02, 5.65, 30.2], [-0.03, 2.4, 30.17], [-2.04, 2.79, 30.14], [-6.0, 2.8, 30.14], [-4.02, 3.18, 30.08], [-0.02, 5.58, 30.03], [-5.75, 1.27, 28.9], [-2.32, 1.26, 28.91], [-6.32, 4.07, 28.68], [-1.72, 4.06, 28.67], [-4.01, 2.8, 27.49], [-0.03, 0.27, 27.54], [-2.04, 5.61, 27.46], [-5.99, 5.61, 27.46], [-4.02, 5.25, 27.56], [-0.0, 2.75, 27.42], [-5.91, 1.46, 26.17], [-2.17, 1.47, 26.18]], "relaxed_positions_A": [[-2.03, 4.23, 6.59], [-0.0, 5.64, 7.62], [-2.0, 3.03, 7.84], [-0.04, 2.67, 7.76], [-2.03, 4.16, 9.25], [-2.04, 1.24, 9.1], [0.0, 2.82, 10.62], [-1.94, 0.08, 10.56], [-0.06, 5.61, 10.56], [-2.04, 1.34, 11.98], [-2.03, 4.17, 12.02], [0.01, 5.66, 13.41], [-1.95, 2.89, 13.41], [-0.06, 2.77, 13.41], [-2.03, 4.17, 14.81], [-2.04, 1.34, 14.84], [0.0, 2.83, 16.24], [-1.96, 0.05, 16.24], [-0.05, 5.6, 16.24], [-2.04, 1.34, 17.64], [-2.03, 4.17, 17.67], [0.01, 5.66, 19.07], [-1.95, 2.89, 19.07], [-0.06, 2.77, 19.07], [-2.03, 4.17, 20.45], [-2.04, 1.33, 20.5], [0.01, 2.82, 21.88], [-1.95, 0.03, 21.89], [-0.06, 5.62, 21.89], [-2.06, 1.33, 23.3], [-2.01, 4.16, 23.29], [0.01, 5.64, 24.71], [-1.98, 2.85, 24.71], [-0.05, 2.7, 24.78], [-1.93, 4.18, 26.04], [-6.03, 4.23, 6.59], [-4.01, 5.64, 7.62], [-6.0, 3.03, 7.84], [-4.04, 2.67, 7.76], [-6.03, 4.16, 9.25], [-6.05, 1.24, 9.1], [-4.0, 2.82, 10.62], [-5.95, 0.08, 10.56], [-4.06, 5.61, 10.56], [-6.04, 1.34, 11.98], [-6.03, 4.17, 12.02], [-3.99, 5.66, 13.41], [-5.96, 2.89, 13.41], [-4.06, 2.77, 13.41], [-6.03, 4.17, 14.81], [-6.04, 1.34, 14.84], [-4.0, 2.83, 16.24], [-5.96, 0.05, 16.24], [-4.05, 5.6, 16.24], [-6.04, 1.34, 17.64], [-6.03, 4.17, 17.67], [-3.99, 5.66, 19.07], [-5.96, 2.89, 19.07], [-4.06, 2.77, 19.07], [-6.04, 4.17, 20.45], [-6.04, 1.33, 20.5], [-3.99, 2.82, 21.88], [-5.95, 0.03, 21.89], [-4.06, 5.6, 21.89], [-6.02, 1.34, 23.3], [-6.05, 4.17, 23.29], [-4.0, 5.65, 24.72], [-5.96, 2.85, 24.71], [-4.05, 2.87, 24.75], [-6.14, 4.16, 26.04], [-6.13, 3.89, 44.68], [-1.91, 3.91, 44.68], [-4.02, 3.01, 43.85], [-0.02, 0.38, 43.73], [-1.9, 5.47, 43.63], [-6.11, 5.46, 43.63], [-4.03, 5.34, 43.56], [-0.02, 2.85, 43.66], [-5.77, 1.54, 42.69], [-2.28, 1.53, 42.71], [-6.32, 4.39, 42.06], [-1.71, 4.4, 42.07], [-4.03, 0.03, 41.18], [-0.03, 2.38, 41.06], [-2.0, 2.77, 41.05], [-6.04, 2.76, 41.04], [-4.01, 3.13, 41.06], [-0.01, 5.61, 40.87], [-5.72, 1.2, 39.86], [-2.32, 1.2, 39.85], [-6.32, 3.99, 39.5], [-1.73, 4.02, 39.49], [-4.02, 2.76, 38.45], [-8.0, 0.34, 38.39], [-2.01, 5.61, 38.32], [-6.01, 5.61, 38.32], [-4.05, 5.22, 38.25], [-0.03, 2.81, 38.19], [-5.72, 1.57, 37.14], [-2.31, 1.54, 37.15], [-6.3, 4.37, 36.77], [-1.71, 4.4, 36.78], [-4.02, 5.64, 35.73], [-0.06, 2.39, 35.67], [-2.02, 2.78, 35.6], [-6.02, 2.78, 35.6], [-3.99, 3.17, 35.53], [-0.01, 5.58, 35.47], [-5.74, 1.19, 34.43], [-2.33, 1.16, 34.42], [-6.32, 3.99, 34.05], [-1.73, 4.02, 34.04], [-4.02, 2.76, 33.01], [-8.0, 0.34, 32.95], [-2.01, 5.61, 32.88], [-6.01, 5.61, 32.88], [-4.05, 5.22, 32.8], [-0.03, 2.81, 32.75], [-5.72, 1.57, 31.7], [-2.31, 1.54, 31.71], [-6.34, 4.38, 31.35], [-1.7, 4.37, 31.36], [-4.02, 5.65, 30.25], [-0.02, 2.35, 30.2], [-2.03, 2.8, 30.17], [-6.01, 2.81, 30.17], [-4.02, 3.23, 30.09], [-0.02, 5.58, 30.06], [-5.71, 1.27, 28.93], [-2.36, 1.25, 28.94], [-6.36, 4.07, 28.68], [-1.68, 4.06, 28.68], [-4.01, 2.8, 27.49], [-0.04, 0.31, 27.57], [-2.04, 5.62, 27.48], [-5.99, 5.62, 27.48], [-4.02, 5.23, 27.57], [-0.0, 2.76, 27.41], [-5.9, 1.49, 26.17], [-2.18, 1.5, 26.18]], "largest_force_eV_per_A": 0.032}, "notes_on_the_results": {"warnings": ["BaTiO₃'s bare levels, and so the dipole, are those of its partly filled plane, and may be far from a real surface's. So may the line-up, where the crystals hardly bond.", "In the slab of LaFeO₃, the elements' potentials have shifted from the bulk's by amounts that differ by 0.27 eV, and their mean places its edges."]}, "run_times": ["structure search with the learned potential PET-MAD and D3 (140 atoms): 285 s on 16 vCPUs (Intel Xeon).", "r²SCAN+rVV10 potentials and edges of a bulk crystal in our DFT code, 2 runs (5 to 20 atoms): 8 to 11 s each on 16 vCPUs (AMD EPYC, Intel Xeon).", "HSE06 band edges of a bulk crystal in our DFT code, 2 runs (5 to 20 atoms): 6 to 29 s each on 16 vCPUs (AMD EPYC).", "r²SCAN+rVV10 relaxation of a slab in our DFT code, 5 runs (70 to 140 atoms): 49 to 839 s each on 16 vCPUs (AMD EPYC).", "r²SCAN+rVV10 single point of a slab in our DFT code, 2 runs (140 atoms): 152 to 263 s each on 60 vCPUs (AMD EPYC).", "r²SCAN+rVV10 single point of a slab in our DFT code, 3 runs (70 atoms): 66 to 124 s each on 16 vCPUs (AMD EPYC)."]}